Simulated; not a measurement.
{"series": "Selective deposition: HfI₄ [hafnium tetraiodide] on a layer of BuSH [butanethiol] on each surface", "what_changes": "the surface", "about": "These values are gathered from the members' own records, and the series may have further members that aren't given here. A pair of members is compared in the methods that have both. The methods disagree on it if two put it in opposite orders, each by more than any stated margin, and it's otherwise too close to tell if one is within that margin. Signs are counted likewise. A percentage is null where the mean size is within the margin. Agreement between methods doesn't show that they're right.", "quantities": [{"quantity": "the whole precursor's adsorption energy on the full layer, in eV", "methods_and_checks": ["Plane-wave PAW DFT on slabs in the DFT code. Learned potentials proposed the structures, r²SCAN+rVV10 converged them, and any other method is a single point on those. Energies have no zero-point terms. Each member has the fastest of its searched reactions, by transition-state theory at 250 °C and 10 Pa, so the sort can change along the series. A product can fall back until its by-product leaves, or until a further step uses it up, which is assumed to take a second. An H atom that splits off an arriving molecule on a metal is assumed not to return. The layer is one packing in a small periodic cell, on an ideal slab, and a missing molecule repeats in every cell. A real layer has a range of gaps, and boundaries and dirt, and can spread aside to make room. A co-reactant can also change it, as by hydrolysing a silane's remaining ligands. So these numbers don't say whether a real film grows. No barrier in a layer has been checked against a measurement. Forty cases on layers were searched again, from another seed and with twice the effort. In r²SCAN+rVV10, 76 bound states moved by 0.06 eV on average (5% of the binding), and three were lower by 0.2 to 0.9 eV. 126 reactions' tops moved by 0.15 eV (13% of their mean distance from the gas's level): 12 were lower by 0.2 to 1.3 eV, and 14 higher by 0.2 to 1.0. So the fastest rate at 250 °C moved over a hundredfold on 17 of 75 faces. Both searches share their potentials and their rules for sites, and can miss the same path. These are calculated steps on ideal slabs, and no forecast of whether or where a film grows, even where the methods agree. A rule that we built on such steps called 22 of 50 published cases of selective deposition rightly (44%), where always saying “no selectivity” gets 25."], "members": [{"member": "amorphous HfO₂ with 6.7 OH per nm²", "r²SCAN+rVV10": -1.23, "rev-vdW-DF2": -0.96, "optB88-vdW": -1.25, "HSE06-D3(BJ)": -1.68, "ωB97M-V": -1.56}, {"member": "bare Cu(111)", "r²SCAN+rVV10": -0.39, "rev-vdW-DF2": -0.38, "optB88-vdW": -0.58}, {"member": "bare Ru(0001)", "r²SCAN+rVV10": -0.46, "rev-vdW-DF2": -0.4, "optB88-vdW": -0.61}]}, {"quantity": "the energy of the fastest reaction's top on the full layer, from the reactants, in eV"}, {"quantity": "the whole precursor's adsorption energy on the layer with one molecule missing, in eV", "methods_and_checks": ["Plane-wave PAW DFT on slabs in the DFT code. Learned potentials proposed the structures, r²SCAN+rVV10 converged them, and any other method is a single point on those. Energies have no zero-point terms. Each member has the fastest of its searched reactions, by transition-state theory at 250 °C and 10 Pa, so the sort can change along the series. A product can fall back until its by-product leaves, or until a further step uses it up, which is assumed to take a second. An H atom that splits off an arriving molecule on a metal is assumed not to return. The layer is one packing in a small periodic cell, on an ideal slab, and a missing molecule repeats in every cell. A real layer has a range of gaps, and boundaries and dirt, and can spread aside to make room. A co-reactant can also change it, as by hydrolysing a silane's remaining ligands. So these numbers don't say whether a real film grows. No barrier in a layer has been checked against a measurement. Forty cases on layers were searched again, from another seed and with twice the effort. In r²SCAN+rVV10, 76 bound states moved by 0.06 eV on average (5% of the binding), and three were lower by 0.2 to 0.9 eV. 126 reactions' tops moved by 0.15 eV (13% of their mean distance from the gas's level): 12 were lower by 0.2 to 1.3 eV, and 14 higher by 0.2 to 1.0. So the fastest rate at 250 °C moved over a hundredfold on 17 of 75 faces. Both searches share their potentials and their rules for sites, and can miss the same path. These are calculated steps on ideal slabs, and no forecast of whether or where a film grows, even where the methods agree. A rule that we built on such steps called 22 of 50 published cases of selective deposition rightly (44%), where always saying “no selectivity” gets 25."], "members": [{"member": "amorphous HfO₂ with 6.7 OH per nm²", "r²SCAN+rVV10": -1.59, "rev-vdW-DF2": -1.32, "optB88-vdW": -1.59, "HSE06-D3(BJ)": -2.02, "ωB97M-V": -1.88}, {"member": "bare Cu(111)", "r²SCAN+rVV10": -0.66, "rev-vdW-DF2": -0.56, "optB88-vdW": -0.83}, {"member": "bare Ru(0001)", "note": "It binds more strongly beyond a barrier to its entry.", "r²SCAN+rVV10": -0.72, "rev-vdW-DF2": -0.64, "optB88-vdW": -0.97}]}, {"quantity": "the energy of the fastest reaction's top on the layer with one molecule missing, from the reactants, in eV"}]}